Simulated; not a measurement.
{"series": "Core-level shifts of Si in quartz-type GeO₂", "what_changes": "its site, its partner and the charge", "about": "These values are gathered from the members' own records, and the series may have further members that aren't given here. A pair of members is compared in the methods that have both. The methods disagree on it if two put it in opposite orders, each by more than any stated margin, and it's otherwise too close to tell if one is within that margin. Signs are counted likewise. A percentage is null where the mean size is within the margin. Agreement between methods doesn't show that they're right.", "quantities": [{"quantity": "its Si 2p shift, against the line of Si_Ge(0) in the same crystal, in eV", "methods_and_checks": ["Each is a ΔSCF shift in VASP, with a whole core hole, on r²SCAN's structure in a cell of 126 sites, and is positive for a higher binding energy. A small v is a vacancy. This method missed its lab check: r²SCAN's shifts of hosts' atoms were a mean 56% off those measured for the same bonds at surfaces, at interfaces and in films, mostly too large at charged defects and too small at neutral ones, and its shifts of guests were 89% off. That of Si–H in silicon had the wrong sign, and no metal's line was checked. In our tests on a few gas molecules, the frozen core of this PAW file for Si made Si 2p shifts about 10% larger than all-electron ΔSCF's in PySCF with bonds to F or Cl, and about 20% with bonds to O."], "members": [{"member": "Al_Ge–Si_Ge(-1)", "note": "The Si has 4 O at 1.59 to 1.65 Å.", "r²SCAN": -0.99, "HSE06": -1.01, "PBEsol": -0.97}, {"member": "F_O–Si_Ge(+1)", "note": "The Si has 1 F at 1.59 Å and 3 O at 1.62 Å.", "r²SCAN": 0.78, "HSE06": 0.79, "PBEsol": 0.75}, {"member": "Hf_Ge–Si_Ge(0)", "note": "The Si has 4 O at 1.61 to 1.64 Å.", "r²SCAN": -0.26, "HSE06": -0.27, "PBEsol": -0.24}, {"member": "Si_Ge–Si_Ge(0)", "note": "The Si has 4 O at 1.62 to 1.63 Å.", "r²SCAN": 0.08, "HSE06": 0.07, "PBEsol": 0.07}, {"member": "Si_Ge–Y_Ge(-1)", "note": "The Si has 4 O at 1.58 to 1.65 Å.", "r²SCAN": -1.19, "HSE06": -1.21, "PBEsol": -1.16}], "agreement": {"margin": 0.1, "all methods": {"on_each_member's_sign": {"agree": 4, "disagree": 0, "too_close_to_tell": 1}, "on_each_pair's_order": {"agree": 10, "disagree": 0}}, "HSE06 against r²SCAN": {"on_each_member's_sign": {"agree": 4, "disagree": 0, "too_close_to_tell": 1}, "on_each_pair's_order": {"agree": 10, "disagree": 0}, "mean_difference": -0.01, "mean_absolute_difference_as_percent_of_the_mean_size": 2.1, "mean_absolute_difference_in_changes_between_members_as_percent_of_their_mean_size": 1.4}, "PBEsol against r²SCAN": {"on_each_member's_sign": {"agree": 4, "disagree": 0, "too_close_to_tell": 1}, "on_each_pair's_order": {"agree": 10, "disagree": 0}, "mean_difference": 0.006, "mean_absolute_difference_as_percent_of_the_mean_size": 3.3, "mean_absolute_difference_in_changes_between_members_as_percent_of_their_mean_size": 3.0}}}]}